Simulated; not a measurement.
{"formula": "GaCr2Ti2S8", "space_group": "Imm2", "property": "a calculation that gave no result", "of": {"calculation": "magnetocrystalline anisotropy", "settings": {"functional": "r2SCAN", "self-consistent": false}}, "method": {"name": "magnetocrystalline anisotropy, for the crystal as relaxed in r²SCAN", "program": "dft"}, "notes": ["The remaining notes are on the crystal's structure and ground state.", "Without a U, r²SCAN can turn an insulating sulfide or selenide with moments into a metal, as r²SCAN did GaV₄S₈ in our tests, though most such metals had no gap in HSE06 either.", "r²SCAN can give a metal moments that are too large, or that the real one lacks, and can choose the wrong order."], "structure": {"cell": {"a": 7.027, "b": 7.087, "c": 9.857}, "sites": [["Ga", "2a", 0, 0, 0], ["Cr", "4d", 0, 0.2419, 0.3739], ["Ti", "4c", 0.2168, 0, 0.5983], ["S", "4c", 0.2352, 0, 0.364], ["S", "4c", 0.2668, 0, 0.8617], ["S", "4d", 0, 0.2509, 0.6158], ["S", "4d", 0, 0.2703, 0.1265]], "relaxed_in": "r²SCAN", "starting_structure": "a guess, made by putting other elements into another crystal's structure, and relaxing or resizing it with learned potentials"}, "ground_state": {"method": "r²SCAN", "program": "dft", "energy_above_hull_meV_per_atom": 0, "magnetic_order": "ferromagnetic"}, "notes_on_the_results": {"notes": ["The anisotropy is not settled, since the spins' response to spin–orbit coupling comes out unstable. An unstable response may be the method's fault, or the calculated collinear order may be no minimum."]}, "run_times": {"this_calculation": ["r²SCAN single point with force-theorem magnetic anisotropy, stopped by an error, 3 runs (13 atoms, 6×6×6 k-mesh, spin-polarised): 79 s to 2.2 min each on 16 vCPUs (AMD EPYC), summing to 4.8 min."]}}